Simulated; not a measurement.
{"material": "Cmc2₁ Si₂N₂O(010) on P6₃/mmc WSe₂(0001)", "family": "junctions of semiconductors and insulators", "design": {"substrate": "WSe2", "film": "Si2N2O", "fit": 1}, "method": "One abrupt interface between two stoichiometric slabs in vacuum, at 0 K, with the film strained to the substrate. Indices are on the axes of each space group's standard setting. Each crystal was relaxed beforehand in r²SCAN+rVV10 in VASP. The learned potential PET-MAD ranked its faces and endings, and with D3 chose the arrangement, and but for magnetic metals and some other magnets set the film's thinning and inner displacements and each slab's far face, which DFT holds as they are. r²SCAN+rVV10 in our DFT code (PAW, 480 eV, dipole correction) relaxed up to 6 Å on each side of the interface, and the same atoms of each slab alone, for up to three pairs of endings. The values are those of the pair with the highest work of separation less the cost of its two cuts, which is the potential's less what the bare slabs gain in DFT. Band edges are those of the unstrained bulk crystals in HSE06, plus any spin–orbit shift from r²SCAN in VASP, lined up by the atoms' potentials in each slab's middle, and followed to the interface along any field there.", "check_against_measurements": {"summary": "The valence offsets were compared with published measurements on 103 pairs, whatever face was measured, and the conduction offsets on 40, many of them derived from measured gaps. They were 0.91 and 0.93 eV off (root mean square). Half of the valence offsets were within 0.38 eV, but 19 missed by over 1 eV, and the worst by 3.9 eV. Sorted afterwards, those with a face that is said to be made neutral by a partly filled plane, or with a warning of a field, did no better than predicting no change, and those with a gap of over 6 eV were about 1.2 eV off. The work and the dipole are unchecked. About a fifth of the library was added after this comparison: most of its magnets, ordered alloys and semimetals, every crystal of over 24 atoms, and those with Pr, Nd or a noble gas.", "properties": {"valence offset": {"bar": "missed, with a mean error in a change of 0.92 eV, against a bar of 0.35 and 1.76 for predicting no change", "least_change_taken_as_resolved": "0.95 eV"}, "conduction offset": {"bar": "missed, with a mean error in a change of 0.70 eV, against a bar of 0.35 and 1.42 for predicting no change", "least_change_taken_as_resolved": "0.95 eV"}}}, "warnings": ["Nothing tests how far the two crystals would react in time, or whether this interface could be grown. Other faces, endings or oxygen contents can give very different values."], "substrate": {"formula": "WSe2", "space_group": "P6_3/mmc", "lattice_lengths_A": [3.299, 3.299, 13.083], "face": "(0001)", "cells_in_the_ending": 1, "outer_planes_before_relaxing": "Se, W at 1.7 Å", "on_the_relaxed_bare_face": "each element's outermost atom lies at a depth of 0.0 Å for Se and 1.7 Å for W", "hse06_gap_eV": 1.42, "r2scan_rvv10_gap_without_spin_orbit_coupling_eV": 1.12, "spin_orbit_coupling_included": true, "bare_ionisation_energy_eV": 5.12, "bare_electron_affinity_eV": 3.7}, "film": {"formula": "Si2N2O", "space_group": "Cmc2_1", "lattice_lengths_A": [8.874, 5.489, 4.849], "face": "(010)", "cells_in_the_ending": 1, "outer_planes_before_relaxing": "Si₂N₂, O at 0.5 Å, O at 0.9 Å, Si₂N₂ at 1.3 Å", "on_the_relaxed_bare_face": "each element's outermost atom lies at a depth of 0.0 Å for O, 0.2 Å for N and 0.5 Å for Si", "note": "The lattice lengths are the unstrained crystal's, and the bare levels the strained film's.", "hse06_gap_eV": 6.65, "r2scan_rvv10_gap_without_spin_orbit_coupling_eV": 5.54, "spin_orbit_coupling_included": false, "bare_ionisation_energy_eV": 7.84, "bare_electron_affinity_eV": 1.19}, "fit": "2 cells of Si₂N₂O(010) on 9 of WSe₂(0001), with [101] along [11-20], in 84.8 Å² and 248 atoms; the film is strained by +2.1% and −3.4% in the plane and +0.4% along its normal", "values": {"valence_offset_eV": -2.47, "conduction_offset_eV": 2.76, "work_of_separation_J_per_m2": 0.28, "shortest_distance_across_A": 3.14, "interface_dipole_eV": 0.26, "alignment": "straddling (type I), with the lower conduction edge in WSe₂ and the higher valence edge in WSe₂"}, "standard_errors": {}, "definitions": {"valence_offset_eV": "The film's valence edge less the substrate's.", "conduction_offset_eV": "The film's conduction edge less the substrate's.", "work_of_separation_J_per_m2": "The energy to part the interface into two relaxed slabs, with the film still strained.", "shortest_distance_across_A": "The shortest distance between an atom of the substrate and one of the film.", "interface_dipole_eV": "How far joining raises the film's levels against the substrate's, from where a common vacuum level puts them."}, "search": ["the learned potential PET-MAD, with D3's dispersion, relaxed 32 placings of 2 pairs of endings, and has a work of separation of 0.30 J/m² for this one", "WSe₂ ends, before relaxing and in one cell of its face, in Se, W at 1.7 Å", "Si₂N₂O ends, before relaxing and in one cell of its face, in Si₂N₂, O at 0.5 Å, O at 0.9 Å, Si₂N₂ at 1.3 Å"], "other_endings": ["in the same DFT with Si₂N₂O ending in O, Si₂N₂ at 0.4 Å, Si₂N₂ at 1.9 Å, O at 2.3 Å, which ranks 0.28 J/m² behind: valence offset −2.07 eV, conduction offset +3.16 eV, dipole +0.24 eV and work of separation 0.26 J/m², with a bare ionisation energy of 7.43 eV for Si₂N₂O and O–Se nearest across (its joined cell's furthest atom, of Si, moved 0.35 Å)"], "bonding": "shortest distance across 3.14 Å (N–Se, the film's atom first); contacts within 1.17 times their covalent radii and 0.7 Å of both atoms' shortest: none", "structure": {"cell_A": [[9.898, 0.0, 0.0], [-4.949, 8.572, 0.0], [0.0, 0.0, 57.6]], "symbols": "Se W Se Se W Se Se W Se Se W Se Se W Se Se W Se Se W Se Se W Se Se W Se Se W Se Se W Se Se W Se Se W Se Se W Se Se W Se Se W Se Se W Se Se W Se Se W Se Se W Se Se W Se Se W Se Se W Se Se W Se Se W Se Se W Se Se W Se Se W Se Se W Se Se W Se Se W Se Se W Se Se W Se Se W Se Se W Se Se W Se N N Si Si O O Si Si N N N N Si Si O O Si Si N N N N Si Si O O Si Si N N N N Si Si O O Si Si N N N N Si Si O O Si Si N N N N Si Si O O Si Si N N N N Si Si O O Si Si N N N N Si Si O O Si Si N N N N Si Si O O Si Si N N N N Si Si O O Si Si N N N N Si Si O O Si Si N N N N Si Si O O Si Si N N N N Si Si O O Si Si N N N N Si Si O O Si Si N N", "substrate_atoms": 108, "positions_from_the_learned_potential_A": [[1.66, 0.95, 6.62], [0.0, 1.9, 8.29], [1.65, 0.95, 9.95], [-0.0, 1.9, 13.26], [1.65, 0.95, 14.93], [-0.0, 1.9, 16.6], [1.65, 0.95, 19.81], [-0.0, 1.9, 21.47], [1.65, 0.95, 23.14], [-0.05, 1.98, 26.46], [1.59, 1.02, 28.12], [-0.06, 1.97, 29.79], [0.01, 3.8, 6.62], [-1.65, 4.76, 8.29], [0.0, 3.8, 9.95], [-1.65, 4.76, 13.26], [-0.0, 3.81, 14.93], [-1.65, 4.76, 16.6], [-0.0, 3.81, 19.81], [-1.65, 4.76, 21.47], [-0.0, 3.81, 23.14], [-1.7, 4.83, 26.46], [-0.06, 3.88, 28.13], [-1.71, 4.83, 29.8], [-1.64, 6.66, 6.62], [-3.3, 7.61, 8.29], [-1.65, 6.66, 9.95], [-3.3, 7.62, 13.26], [-1.65, 6.67, 14.93], [-3.3, 7.62, 16.6], [-1.65, 6.67, 19.81], [-3.3, 7.62, 21.47], [-1.65, 6.67, 23.14], [-3.36, 7.69, 26.46], [-1.72, 6.73, 28.12], [-3.36, 7.7, 29.79], [4.96, 0.95, 6.62], [3.3, 1.9, 8.29], [4.95, 0.95, 9.95], [3.3, 1.9, 13.26], [4.95, 0.95, 14.93], [3.3, 1.9, 16.6], [4.95, 0.95, 19.81], [3.3, 1.9, 21.47], [4.95, 0.95, 23.14], [3.24, 1.98, 26.46], [4.89, 1.02, 28.12], [3.25, 1.99, 29.76], [3.31, 3.8, 6.62], [1.65, 4.76, 8.29], [3.3, 3.8, 9.95], [1.65, 4.76, 13.26], [3.3, 3.81, 14.93], [1.65, 4.76, 16.6], [3.3, 3.81, 19.81], [1.65, 4.76, 21.47], [3.3, 3.81, 23.14], [1.59, 4.83, 26.46], [3.25, 3.89, 28.11], [1.6, 4.82, 29.78], [1.66, 6.66, 6.62], [0.0, 7.61, 8.29], [1.65, 6.66, 9.95], [-0.0, 7.62, 13.26], [1.65, 6.67, 14.93], [-0.0, 7.62, 16.6], [1.65, 6.67, 19.81], [-0.0, 7.62, 21.47], [1.65, 6.67, 23.14], [-0.07, 7.68, 26.46], [1.58, 6.73, 28.12], [-0.08, 7.68, 29.78], [8.25, 0.95, 6.62], [6.6, 1.9, 8.29], [8.25, 0.95, 9.95], [6.6, 1.9, 13.26], [8.25, 0.95, 14.93], [6.6, 1.9, 16.6], [8.25, 0.95, 19.81], [6.6, 1.9, 21.47], [8.25, 0.95, 23.14], [6.54, 1.98, 26.46], [8.19, 1.02, 28.11], [6.55, 1.97, 29.78], [6.61, 3.8, 6.62], [4.95, 4.76, 8.29], [6.6, 3.8, 9.95], [4.95, 4.76, 13.26], [6.6, 3.81, 14.93], [4.95, 4.76, 16.6], [6.6, 3.81, 19.81], [4.95, 4.76, 21.47], [6.6, 3.81, 23.14], [4.9, 4.84, 26.46], [6.55, 3.88, 28.13], [4.9, 4.84, 29.78], [4.96, 6.66, 6.62], [3.3, 7.61, 8.29], [4.95, 6.66, 9.95], [3.3, 7.62, 13.26], [4.95, 6.67, 14.93], [3.3, 7.62, 16.6], [4.95, 6.67, 19.81], [3.3, 7.62, 21.47], [4.95, 6.67, 23.14], [3.24, 7.69, 26.45], [4.89, 6.75, 28.12], [3.23, 7.69, 29.76], [5.46, 5.85, 50.72], [-1.37, 7.62, 50.72], [5.02, 7.36, 50.44], [2.49, 0.18, 50.45], [-1.51, 4.32, 50.98], [1.18, 8.23, 49.88], [5.04, 4.73, 49.56], [-0.19, 7.42, 49.56], [6.3, 3.52, 49.35], [0.23, 5.73, 49.35], [-0.77, 7.97, 47.98], [4.86, 5.5, 47.98], [3.56, 1.0, 47.88], [3.78, 6.84, 47.88], [2.26, 6.36, 47.68], [-2.63, 6.27, 47.13], [-1.17, 6.84, 46.75], [6.04, 5.29, 46.75], [-0.03, 5.54, 46.6], [6.59, 3.65, 46.6], [5.38, 5.81, 45.24], [-1.3, 7.66, 45.24], [4.81, 7.43, 45.1], [2.53, 0.4, 45.1], [-1.41, 4.14, 44.71], [1.07, 8.43, 44.38], [5.01, 4.68, 43.99], [-0.14, 7.43, 43.99], [6.13, 3.38, 43.85], [0.43, 5.81, 43.85], [-0.8, 7.95, 42.48], [4.89, 5.52, 42.48], [3.58, 1.0, 42.34], [3.77, 6.83, 42.34], [2.31, 6.29, 41.95], [-2.64, 6.28, 41.62], [-1.18, 6.83, 41.23], [6.05, 5.29, 41.23], [-0.06, 5.52, 41.09], [6.62, 3.67, 41.09], [5.38, 5.81, 39.72], [-1.3, 7.66, 39.72], [4.81, 7.43, 39.58], [2.53, 0.4, 39.58], [-1.41, 4.14, 39.19], [1.07, 8.43, 38.86], [5.01, 4.68, 38.47], [-0.14, 7.43, 38.47], [6.13, 3.38, 38.33], [0.43, 5.81, 38.33], [-0.82, 7.94, 36.97], [4.91, 5.53, 36.97], [3.56, 1.0, 36.83], [3.78, 6.84, 36.83], [4.79, 1.98, 36.42], [-2.69, 6.37, 35.89], [-1.17, 6.84, 35.68], [6.04, 5.28, 35.69], [-0.09, 5.5, 35.59], [6.66, 3.69, 35.59], [5.2, 5.73, 34.2], [-1.14, 7.79, 34.2], [4.77, 7.42, 34.03], [2.56, 0.44, 34.03], [-1.31, 3.97, 33.67], [3.42, 4.32, 32.62], [4.97, 4.49, 33.08], [0.05, 7.37, 33.09], [6.05, 3.33, 32.86], [0.5, 5.86, 32.85], [7.94, 1.56, 50.72], [1.11, 3.33, 50.72], [7.5, 3.07, 50.44], [0.02, 4.46, 50.45], [0.96, 0.04, 50.98], [3.65, 3.95, 49.88], [7.51, 0.44, 49.56], [2.29, 3.14, 49.56], [3.82, 7.81, 49.35], [2.7, 1.44, 49.35], [1.71, 3.68, 47.98], [7.33, 1.22, 47.98], [1.08, 5.28, 47.88], [6.26, 2.56, 47.88], [4.73, 2.08, 47.68], [-0.16, 1.98, 47.13], [1.31, 2.55, 46.75], [8.51, 1.0, 46.75], [2.44, 1.25, 46.6], [4.12, 7.94, 46.6], [7.86, 1.52, 45.24], [1.18, 3.38, 45.24], [7.29, 3.15, 45.1], [0.06, 4.69, 45.1], [-3.88, 8.43, 44.71], [3.54, 4.14, 44.38], [7.48, 0.4, 43.99], [2.34, 3.15, 43.99], [3.65, 7.66, 43.85], [2.91, 1.52, 43.85], [1.67, 3.67, 42.48], [7.36, 1.23, 42.48], [1.1, 5.29, 42.34], [6.25, 2.54, 42.34], [4.78, 2.0, 41.95], [-0.17, 2.0, 41.62], [1.3, 2.54, 41.23], [8.52, 1.0, 41.23], [2.42, 1.23, 41.09], [4.15, 7.95, 41.09], [7.86, 1.52, 39.72], [1.18, 3.38, 39.72], [7.29, 3.15, 39.58], [0.06, 4.69, 39.58], [-3.88, 8.43, 39.19], [3.54, 4.14, 38.86], [7.48, 0.4, 38.47], [2.34, 3.15, 38.47], [3.65, 7.66, 38.33], [2.91, 1.52, 38.33], [1.65, 3.66, 36.97], [7.38, 1.25, 36.97], [1.09, 5.29, 36.82], [6.25, 2.55, 36.82], [2.32, 6.28, 36.43], [-0.22, 2.09, 35.9], [1.3, 2.56, 35.7], [8.51, 1.0, 35.7], [2.38, 1.21, 35.6], [4.2, 7.98, 35.6], [7.67, 1.46, 34.22], [1.33, 3.51, 34.22], [7.23, 3.15, 34.02], [0.09, 4.74, 34.01], [-3.78, 8.25, 33.67], [5.92, 0.05, 32.63], [7.44, 0.19, 33.15], [2.54, 3.07, 33.14], [3.56, 7.61, 32.89], [2.99, 1.56, 32.88]], "relaxed_positions_A": [[1.66, 0.95, 6.62], [0.0, 1.9, 8.29], [1.65, 0.95, 9.95], [0.0, 1.9, 13.26], [1.65, 0.95, 14.93], [0.0, 1.9, 16.6], [1.65, 0.95, 19.81], [0.0, 1.9, 21.47], [1.65, 0.95, 23.14], [-0.05, 1.97, 26.44], [1.6, 1.02, 28.1], [-0.05, 1.96, 29.77], [0.01, 3.8, 6.62], [-1.65, 4.76, 8.29], [0.0, 3.8, 9.95], [-1.65, 4.76, 13.26], [0.0, 3.81, 14.93], [-1.65, 4.76, 16.6], [0.0, 3.81, 19.81], [-1.65, 4.76, 21.47], [0.0, 3.81, 23.14], [-1.7, 4.82, 26.44], [-0.05, 3.87, 28.11], [-1.7, 4.82, 29.78], [-1.64, 6.66, 6.62], [-3.3, 7.61, 8.29], [-1.65, 6.66, 9.95], [-3.3, 7.62, 13.26], [-1.65, 6.67, 14.93], [-3.3, 7.62, 16.6], [-1.65, 6.67, 19.81], [-3.3, 7.62, 21.47], [-1.65, 6.67, 23.14], [-3.35, 7.69, 26.43], [-1.72, 6.72, 28.1], [-3.36, 7.69, 29.78], [4.96, 0.95, 6.62], [3.3, 1.9, 8.29], [4.95, 0.95, 9.95], [3.3, 1.9, 13.26], [4.95, 0.95, 14.93], [3.3, 1.9, 16.6], [4.95, 0.95, 19.81], [3.3, 1.9, 21.47], [4.95, 0.95, 23.14], [3.25, 1.97, 26.43], [4.9, 1.02, 28.1], [3.25, 1.98, 29.75], [3.31, 3.8, 6.62], [1.65, 4.76, 8.29], [3.3, 3.8, 9.95], [1.65, 4.76, 13.26], [3.3, 3.81, 14.93], [1.65, 4.76, 16.6], [3.3, 3.81, 19.81], [1.65, 4.76, 21.47], [3.3, 3.81, 23.14], [1.59, 4.82, 26.43], [3.25, 3.88, 28.09], [1.6, 4.82, 29.77], [1.66, 6.66, 6.62], [0.0, 7.61, 8.29], [1.65, 6.66, 9.95], [0.0, 7.62, 13.26], [1.65, 6.67, 14.93], [0.0, 7.62, 16.6], [1.65, 6.67, 19.81], [0.0, 7.62, 21.47], [1.65, 6.67, 23.14], [-0.06, 7.68, 26.44], [1.59, 6.72, 28.1], [-0.07, 7.68, 29.76], [8.25, 0.95, 6.62], [6.6, 1.9, 8.29], [8.25, 0.95, 9.95], [6.6, 1.9, 13.26], [8.25, 0.95, 14.93], [6.6, 1.9, 16.6], [8.25, 0.95, 19.81], [6.6, 1.9, 21.47], [8.25, 0.95, 23.14], [6.55, 1.97, 26.43], [8.19, 1.01, 28.09], [6.55, 1.96, 29.77], [6.61, 3.8, 6.62], [4.95, 4.76, 8.29], [6.6, 3.8, 9.95], [4.95, 4.76, 13.26], [6.6, 3.81, 14.93], [4.95, 4.76, 16.6], [6.6, 3.81, 19.81], [4.95, 4.76, 21.47], [6.6, 3.81, 23.14], [4.91, 4.83, 26.44], [6.55, 3.87, 28.11], [4.9, 4.84, 29.76], [4.96, 6.66, 6.62], [3.3, 7.61, 8.29], [4.95, 6.66, 9.95], [3.3, 7.62, 13.26], [4.95, 6.67, 14.93], [3.3, 7.62, 16.6], [4.95, 6.67, 19.81], [3.3, 7.62, 21.47], [4.95, 6.67, 23.14], [3.24, 7.68, 26.43], [4.9, 6.74, 28.1], [3.24, 7.68, 29.74], [5.46, 5.85, 50.73], [-1.37, 7.62, 50.73], [5.03, 7.36, 50.45], [2.49, 0.18, 50.46], [-1.51, 4.32, 50.98], [1.18, 8.23, 49.89], [5.04, 4.73, 49.57], [-0.19, 7.42, 49.57], [6.3, 3.52, 49.36], [0.23, 5.73, 49.36], [-0.77, 7.97, 47.99], [4.86, 5.5, 47.99], [3.56, 1.0, 47.89], [3.78, 6.84, 47.89], [2.26, 6.36, 47.69], [-2.63, 6.27, 47.14], [-1.17, 6.84, 46.76], [6.04, 5.29, 46.76], [-0.03, 5.54, 46.61], [6.6, 3.65, 46.61], [5.39, 5.81, 45.25], [-1.3, 7.66, 45.25], [4.81, 7.43, 45.11], [2.54, 0.4, 45.11], [-1.4, 4.14, 44.72], [1.07, 8.43, 44.39], [5.01, 4.69, 43.99], [-0.13, 7.43, 44.0], [6.13, 3.38, 43.86], [0.44, 5.81, 43.86], [-0.8, 7.95, 42.49], [4.89, 5.52, 42.49], [3.58, 1.01, 42.35], [3.77, 6.83, 42.35], [2.31, 6.29, 41.96], [-2.64, 6.29, 41.63], [-1.18, 6.83, 41.24], [6.05, 5.29, 41.24], [-0.06, 5.52, 41.1], [6.62, 3.67, 41.1], [5.39, 5.81, 39.73], [-1.3, 7.66, 39.73], [4.81, 7.43, 39.59], [2.54, 0.4, 39.59], [-1.4, 4.14, 39.2], [1.07, 8.43, 38.87], [5.01, 4.69, 38.48], [-0.13, 7.43, 38.48], [6.13, 3.38, 38.34], [0.44, 5.81, 38.34], [-0.82, 7.94, 36.98], [4.91, 5.53, 36.97], [3.56, 1.0, 36.83], [3.78, 6.84, 36.83], [4.78, 1.99, 36.43], [-2.69, 6.37, 35.89], [-1.17, 6.84, 35.69], [6.04, 5.28, 35.69], [-0.09, 5.5, 35.59], [6.66, 3.68, 35.59], [5.19, 5.73, 34.21], [-1.13, 7.8, 34.21], [4.77, 7.43, 34.03], [2.56, 0.44, 34.02], [-1.29, 3.95, 33.67], [3.44, 4.31, 32.62], [4.99, 4.49, 33.07], [0.05, 7.36, 33.08], [6.07, 3.34, 32.84], [0.49, 5.85, 32.83], [7.94, 1.56, 50.73], [1.11, 3.33, 50.73], [7.5, 3.07, 50.45], [0.02, 4.47, 50.46], [0.96, 0.04, 50.98], [3.65, 3.95, 49.89], [7.52, 0.44, 49.57], [2.29, 3.14, 49.57], [3.83, 7.81, 49.36], [2.7, 1.44, 49.36], [1.71, 3.68, 47.99], [7.33, 1.22, 47.99], [1.09, 5.28, 47.89], [6.26, 2.56, 47.89], [4.74, 2.08, 47.69], [-0.16, 1.98, 47.14], [1.31, 2.55, 46.76], [8.51, 1.0, 46.76], [2.44, 1.25, 46.61], [4.12, 7.94, 46.61], [7.86, 1.52, 45.25], [1.18, 3.38, 45.25], [7.29, 3.15, 45.11], [0.06, 4.69, 45.11], [-3.88, 8.43, 44.72], [3.54, 4.14, 44.39], [7.48, 0.4, 43.99], [2.34, 3.15, 44.0], [3.65, 7.66, 43.86], [2.91, 1.52, 43.86], [1.67, 3.67, 42.49], [7.36, 1.23, 42.49], [1.1, 5.29, 42.35], [6.25, 2.54, 42.35], [4.78, 2.0, 41.96], [-0.17, 2.0, 41.63], [1.3, 2.54, 41.24], [8.53, 1.01, 41.24], [2.42, 1.24, 41.1], [4.15, 7.95, 41.1], [7.86, 1.52, 39.73], [1.18, 3.38, 39.73], [7.29, 3.15, 39.59], [0.06, 4.69, 39.59], [-3.88, 8.43, 39.2], [3.54, 4.14, 38.87], [7.48, 0.4, 38.48], [2.34, 3.15, 38.48], [3.65, 7.66, 38.34], [2.91, 1.52, 38.34], [1.66, 3.66, 36.98], [7.39, 1.25, 36.98], [1.09, 5.29, 36.83], [6.25, 2.56, 36.83], [2.31, 6.28, 36.43], [-0.22, 2.09, 35.91], [1.31, 2.56, 35.7], [8.52, 1.0, 35.7], [2.38, 1.21, 35.6], [4.2, 7.97, 35.6], [7.67, 1.45, 34.23], [1.34, 3.52, 34.23], [7.24, 3.14, 34.02], [0.09, 4.73, 34.01], [-3.77, 8.24, 33.68], [5.92, 0.04, 32.63], [7.45, 0.19, 33.14], [2.54, 3.07, 33.13], [3.59, 7.62, 32.87], [2.97, 1.56, 32.86]], "largest_force_eV_per_A": 0.027}, "run_times": ["structure search with the learned potential PET-MAD and D3 (248 atoms): 1,003 s on 16 vCPUs (AMD EPYC).", "r²SCAN+rVV10 potentials and edges of a bulk crystal in our DFT code, 2 runs (6 to 10 atoms): 6 to 12 s each on 16 vCPUs (AMD EPYC).", "HSE06 band edges of a bulk crystal in our DFT code, 2 runs (6 to 10 atoms): 7 to 15 s each on 16 vCPUs (AMD EPYC).", "r²SCAN+rVV10 relaxation of a slab in our DFT code, 5 runs (108 to 248 atoms): 61 to 796 s each on 16 vCPUs (AMD EPYC, Intel Xeon).", "r²SCAN+rVV10 single point of a slab in our DFT code, 2 runs (248 atoms): 508 to 664 s each on 60 vCPUs (AMD EPYC).", "r²SCAN+rVV10 single point of a slab in our DFT code, 3 runs (108 to 140 atoms): 72 to 376 s each on 16 vCPUs (AMD EPYC, Intel Xeon)."]}